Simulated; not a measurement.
{"formula": "ZrAs2O7", "space_group": "P2_1/c", "property": "elastic stiffness", "method": {"name": "r²SCAN, from the stresses under strains of about 1% with the atoms relaxed, at 0 K", "program": "dft", "known_error": "In our tests of r²SCAN on semiconductors and insulators without moments, the bulk modulus was typically 6% from the measured one (167 crystals), and the shear modulus 4%, mostly too high (57)."}, "notes": ["The constants are the independent ones, in Voigt's notation, with x along a and y in the plane of a and b.", "The first three moduli are a polycrystal's, as Hill's means of Reuss's and Voigt's bounds, and they give the sound speeds and the Debye temperature. The hydrostatic bulk modulus is a single crystal's, in the limit of zero pressure. The minimum conductivity is Cahill's estimate of what vibrations alone would carry in the same solid fully disordered, at high temperature, and isn't the crystal's.", "An elastically stable crystal can still have unstable vibrations.", "The remaining notes are on the crystal's structure and ground state.", "The gap in r²SCAN is typically 20 to 30% too narrow, by our tests."], "caution": "Some of these results are doubtful; see the notes after them.", "structure": {"cell": {"a": 5.478, "b": 13.306, "c": 10.293, "beta": 121.62}, "sites": [["Zr", "4e", 0.1288, 0.1532, 0.3447], ["As", "4e", 0.2869, 0.6857, 0.5661], ["As", "4e", 0.393, 0.021, 0.6892], ["O", "4e", 0.0309, 0.6757, 0.3838], ["O", "4e", 0.1398, 0.5275, 0.2132], ["O", "4e", 0.1806, 0.7462, 0.163], ["O", "4e", 0.2767, 0.1206, 0.5742], ["O", "4e", 0.3316, 0.562, 0.632], ["O", "4e", 0.4, 0.2226, 0.9071], ["O", "4e", 0.4559, 0.0657, 0.3624]], "relaxed_in": "r²SCAN", "starting_structure": "a guess, made by putting other elements into another crystal's structure, and relaxing or resizing it with learned potentials"}, "values": {"bulk_modulus_GPa": 16.5, "shear_modulus_GPa": 25.6, "young_modulus_GPa": 50.5, "poisson_ratio": -0.01, "elastically_stable": true, "elastic_constants_GPa": {"C11": 60.2, "C12": 15.6, "C13": -26.4, "C22": 47.2, "C23": 7.2, "C33": 59.5, "C44": 35.1, "C55": 23.5, "C66": 33.6, "C15": 2.9, "C25": -5.2, "C35": 8.0, "C46": 10.3}, "density_g_per_cm3": 3.67, "hydrostatic_bulk_modulus_GPa": 15.2, "bulk_modulus_bounds_GPa": [15.2, 17.7], "shear_modulus_bounds_GPa": [21.3, 29.8], "universal_anisotropy_index": 2.2, "bulk_over_shear_modulus": 0.64, "young_moduli_along_x_y_z_GPa": [37.2, 35.6, 37.8], "linear_compressibilities_along_x_y_z_per_TPa": [29.5, 5.29, 31.0], "longitudinal_sound_speed_km_per_s": 3.71, "transverse_sound_speed_km_per_s": 2.64, "mean_sound_speed_km_per_s": 2.86, "debye_temperature_K": 338, "minimum_lattice_thermal_conductivity_W_per_m_K": 0.79}, "ground_state": {"method": "r²SCAN", "program": "dft", "energy_above_hull_meV_per_atom": 0, "magnetic_order": "none"}, "notes_on_the_results": {"notes": ["The crystal is so anisotropic that its polycrystal's shear modulus, and what follows from that, is only a rough guide."]}, "run_times": {"this_property": ["r²SCAN relaxation in a fixed cell for the elastic constants, 9 runs (40 atoms, 36 k-points): from 18 s (2 steps) to 1.7 min (7 steps) on 16 vCPUs, summing to 9.1 min."]}}